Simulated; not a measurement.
{"property": "how strain changes a point defect's energies", "host": "In0.5Ga0.5As ordered in (001) planes", "formula": "InGaAs2", "defect": "As on a site of Ga", "symbol": "As_Ga", "method": "Plane-wave PAW DFT, in a supercell of 256 sites with one k-point away from Γ, Gaussian smearing of 0.01 eV and no symmetry, at 0 K and without vibrations, dispersion or spin–orbit coupling. Each charge starts from its own lowest site, structure and spin, which a search of many sites, rebonded shapes and random moves had found in r²SCAN and HSE06, without strain. HSE06 relaxed the atoms to 0.005 eV/Å without strain, and to 0.01 at each strain of the series. DD-r²SCAN and r²SCAN each moved the atoms again, without strain. Each method has its own lattice and elastic constants, and its cutoff's middle is 390 eV in HSE06, 450 eV in DD-r²SCAN and 450 eV in r²SCAN. DD-r²SCAN is a dielectric-dependent global hybrid on r²SCAN, whose 8.0% of exact exchange is the inverse of r²SCAN's optical permittivity. Each relaxed cell was searched for lower electronic states, with an open shell's net spin held. A strained one starts from the unstrained structure and magnetic order, so another form may come lower under strain. Dipoles come from the stress less the perfect supercell's, averaged over the defect's own symmetry. Charged formation energies have Kumagai and Oba's correction, with r²SCAN's static permittivity and its slope in the strain. Their dipoles take the band edge's own slope, in place of the program's estimated offset.", "known_error": "Against measurements, and as a share of their mean size, HSE06 missed the volumes of 12 dopants in Si, Ge, GaAs and diamond by 20% on average, the pressure shifts of 16 levels in Si, Ge, GaAs and InP by 19%, and the traceless dipoles of 6 defects in Si and diamond by 26%, with every clear sign right. Most of those levels' shifts are largely the band's own. No other host was checked, and so no oxide or nitride.", "definitions": "Strain and stress are positive in tension. The conventional cell's a lies along x and its b in the plane of x and y, and tensors are listed as xx, yy, zz, yz, xz and xy. The elastic dipole is minus the formation energy's slope in the strain, with the atoms' chemical potentials fixed. The relaxation volume is that energy's slope in the pressure, where 1 Å³ is 6.24 meV/GPa. It's the crystal's change of volume at a fixed number of sites. An atom's listed neighbours are only its nearest, and may leave out bonds that are over about a tenth longer. This ordered cell's [1 0 0] is zinc blende's [1 1 0]. A charged defect's values depend on where its electrons go, and have the Fermi level tied to the valence band's top unless they name the conduction band. Where a strain splits either edge, dipoles and slopes take its mean, while the series takes the highest valence state and the lowest conduction one. Under biaxial strain the crystal is a film on the named plane with a free face, and under uniaxial stress a bar along the named direction with free sides, both by linear elasticity. The values hold only for the printed form and its copies under the host's symmetry. Any form on an unlike site or along an unlike bond wasn't strained, though it can lie close in energy and have slopes of the other sign.", "notes": [], "host_crystal": {"space_group": "P-4m2", "a_b_c_Å": {"HSE06": [4.16, 4.16, 5.926], "DD-r²SCAN": [4.144, 4.144, 5.91], "r²SCAN": [4.153, 4.153, 5.922]}, "volume_per_atom_Å3": {"HSE06": 25.64, "DD-r²SCAN": 25.38, "r²SCAN": 25.54}, "bulk_modulus_GPa": {"HSE06": 64, "DD-r²SCAN": 66, "r²SCAN": 64}, "elastic_constants_in_HSE06_GPa": {"C11": 119, "C12": 24, "C13": 47, "C33": 100, "C44": 47, "C66": 25}, "band_gap_eV": {"HSE06": 0.61, "DD-r²SCAN": 0.67, "r²SCAN": 0.3}, "gap_under_pressure_meV_per_GPa": {"HSE06": 103.9, "DD-r²SCAN": 99.5, "r²SCAN": 96.0}, "dipole_to_add_per_unit_charge_for_the_conduction_band_in_HSE06_eV": [5.9, 5.9, 8.3, 0.0, 0.0, 0.0]}, "states": [{"charge": 2, "net_spin_μB": 0, "structure_in_HSE06": {"point_group_within_0.04_Å": "-42m", "in_words": "One As has 4 As at 2.49 Å, and lies on a site of Ga, which in the perfect crystal has 4 neighbours at a mean 2.49 Å.", "nearest_atoms_Å": ["As 0.00 0.00 0.00", "As 2.07 0.00 -1.38", "As 0.00 -2.07 1.38", "As -2.07 0.00 -1.38", "As 0.00 2.07 1.38"]}, "Bader_charges_and_volumes_in_HSE06": "As +0.07 e and 23.8 Å³; the perfect host's As -0.83 e and 31.3 Å³; the perfect host's Ga +0.83 e and 17.1 Å³; the perfect host's In +0.84 e and 22.9 Å³", "elastic_dipole_eV": {"HSE06": [4.9, 4.9, 0.1, 0.0, 0.0, 0.0], "DD-r²SCAN": [5.2, 5.2, 0.3, 0.0, 0.0, 0.0], "r²SCAN": [5.4, 5.4, 0.6, 0.0, 0.0, 0.0]}, "relaxation_volume_Å3": {"HSE06": 8.5, "DD-r²SCAN": 8.9, "r²SCAN": 9.7}, "relaxation_volume_with_the_Fermi_level_at_the_conduction_band_Å3": {"HSE06": 41.8, "DD-r²SCAN": 40.8, "r²SCAN": 40.5}, "slopes_of_the_formation_energy": {"meV_per_%_of_biaxial_strain": {"(0 0 1)": {"HSE06": -97, "DD-r²SCAN": -102, "r²SCAN": -102}}, "meV_per_%_of_strain_under_uniaxial_stress": {"[1 0 0]": {"HSE06": -48, "DD-r²SCAN": -50, "r²SCAN": -50}}}}, {"charge": 1, "net_spin_μB": 1, "structure_in_HSE06": {"point_group_within_0.04_Å": "-42m", "in_words": "One As has 4 As at 2.56 Å, and lies on a site of Ga, which in the perfect crystal has 4 neighbours at a mean 2.49 Å. The largest moments, in μB, are 0.14 on As, 0.14 on As, 0.14 on As and 0.14 on As.", "nearest_atoms_Å": ["As 0.00 0.00 0.00", "As 2.14 0.00 -1.40", "As 0.00 -2.14 1.41", "As -2.14 0.00 -1.40", "As 0.00 2.14 1.41"]}, "Bader_charges_and_volumes_in_HSE06": "As +0.18 e and 24.3 Å³", "elastic_dipole_eV": {"HSE06": [4.7, 4.7, 1.7, 0.0, 0.0, 0.0], "DD-r²SCAN": [5.1, 5.1, 1.9, 0.0, 0.0, 0.0], "r²SCAN": [5.1, 5.1, 2.0, 0.0, 0.0, 0.0]}, "relaxation_volume_Å3": {"HSE06": 9.4, "DD-r²SCAN": 9.9, "r²SCAN": 10.3}, "relaxation_volume_with_the_Fermi_level_at_the_conduction_band_Å3": {"HSE06": 26.1, "DD-r²SCAN": 25.9, "r²SCAN": 25.7}, "slopes_of_the_formation_energy": {"meV_per_%_of_biaxial_strain": {"(0 0 1)": {"HSE06": -79, "DD-r²SCAN": -84, "r²SCAN": -83}}, "meV_per_%_of_strain_under_uniaxial_stress": {"[1 0 0]": {"HSE06": -39, "DD-r²SCAN": -41, "r²SCAN": -41}}}}, {"charge": 0, "net_spin_μB": 0, "structure_in_HSE06": {"point_group_within_0.04_Å": "-42m", "in_words": "One As has 4 As at 2.62 Å, and lies on a site of Ga, which in the perfect crystal has 4 neighbours at a mean 2.49 Å.", "nearest_atoms_Å": ["As 0.00 0.00 0.00", "As 2.20 0.00 -1.42", "As 0.00 -2.20 1.42", "As -2.20 0.00 -1.42", "As 0.00 2.20 1.42"]}, "Bader_charges_and_volumes_in_HSE06": "As +0.29 e and 24.5 Å³", "elastic_dipole_eV": {"HSE06": [5.1, 5.1, 3.7, 0.0, 0.0, 0.0], "DD-r²SCAN": [5.5, 5.5, 3.9, 0.0, 0.0, 0.0], "r²SCAN": [5.4, 5.4, 3.9, 0.0, 0.0, 0.0]}, "relaxation_volume_Å3": {"HSE06": 11.7, "DD-r²SCAN": 12.2, "r²SCAN": 12.3}, "slopes_of_the_formation_energy": {"meV_per_%_of_biaxial_strain": {"(0 0 1)": {"HSE06": -68, "DD-r²SCAN": -72, "r²SCAN": -70}}, "meV_per_%_of_strain_under_uniaxial_stress": {"[1 0 0]": {"HSE06": -33, "DD-r²SCAN": -36, "r²SCAN": -35}}}}], "levels": [{"transition": "(+2/+1)", "notes": ["In r²SCAN it lies outside the gap."], "above_the_valence_band_eV": {"HSE06": 0.27, "DD-r²SCAN": 0.19, "r²SCAN": 0.0}, "growth_of_its_distance_from_the_valence_band_meV_per_GPa": {"HSE06": 6, "DD-r²SCAN": 6, "r²SCAN": 4}, "growth_of_its_distance_from_the_conduction_band_meV_per_GPa": {"HSE06": 98, "DD-r²SCAN": 93, "r²SCAN": 92}}, {"transition": "(+1/0)", "notes": ["In r²SCAN it lies outside the gap."], "above_the_valence_band_eV": {"HSE06": 0.56, "DD-r²SCAN": 0.52, "r²SCAN": 0.31}, "growth_of_its_distance_from_the_valence_band_meV_per_GPa": {"HSE06": 14, "DD-r²SCAN": 14, "r²SCAN": 12}, "growth_of_its_distance_from_the_conduction_band_meV_per_GPa": {"HSE06": 89, "DD-r²SCAN": 86, "r²SCAN": 84}}], "agreement_of_the_methods": "Each of the defect's volumes and slopes has 3 methods. Of the 15 that aren't close to zero, they agree on every sign, and their range is a median 6% of the largest size. They agree on the order of the charges' volumes.", "series_in_HSE06": {"hydrostatic_pressure": {"volume_change_%": [-1.5, 0.0, 1.5], "pressure_GPa": [1.0, 0.0, -0.92], "band_gap_eV": [0.708, 0.608, 0.509], "charge_+2": {"change_in_formation_energy_meV": [51, 0, -51], "the_same_at_the_conduction_band_meV": [251, 0, -249], "mean_distance_from_As_to_its_4_nearest_As_Å": [2.478, 2.489, 2.5]}, "charge_+1": {"change_in_formation_energy_meV": [57, 0, -56], "the_same_at_the_conduction_band_meV": [157, 0, -154], "mean_distance_from_As_to_its_4_nearest_As_Å": [2.55, 2.563, 2.577]}, "charge_0": {"change_in_formation_energy_meV": [71, 0, -69], "mean_distance_from_As_to_its_4_nearest_As_Å": [2.603, 2.616, 2.63]}, "(+2/+1)_above_the_valence_band_eV": [0.277, 0.271, 0.266], "(+1/0)_above_the_valence_band_eV": [0.57, 0.555, 0.542], "notes": ["At +1.5%, (+1/0) lies in the conduction band, so the charge 0 isn't stable in the gap there, though the supercell holds it."]}, "biaxial_strain_on_(0 0 1)": {"strain_%": [-2.0, -1.0, 0.0, 1.0, 2.0], "stress_GPa": [-2.12, -1.02, 0.0, 0.96, 1.85], "volume_change_per_unit_strain": 1.05, "band_gap_eV": [0.675, 0.645, 0.608, 0.566, 0.484], "rise_of_the_valence_top_beyond_its_mean_slope_meV": [7, 2, 0, 1, 41], "what_spin–orbit_coupling_would_add_to_that_rise_meV": [1, 0, 0, 0, -10], "charge_+2": {"change_in_formation_energy_meV": [200, 98, 0, -97, -122], "the_same_at_the_conduction_band_meV": [334, 173, 0, -181, -370], "mean_distance_from_As_to_its_4_nearest_As_Å": [2.471, 2.48, 2.489, 2.498, 2.507]}, "charge_+1": {"change_in_formation_energy_meV": [157, 79, 0, -79, -123], "the_same_at_the_conduction_band_meV": [224, 116, 0, -121, -247], "mean_distance_from_As_to_its_4_nearest_As_Å": [2.544, 2.553, 2.563, 2.572, 2.582]}, "charge_0": {"change_in_formation_energy_meV": [126, 66, 0, -70, -142], "mean_distance_from_As_to_its_4_nearest_As_Å": [2.599, 2.607, 2.616, 2.624, 2.633]}, "(+2/+1)_above_the_valence_band_eV": [0.228, 0.251, 0.271, 0.289, 0.27], "(+1/0)_above_the_valence_band_eV": [0.524, 0.542, 0.555, 0.565, 0.537], "notes": ["At +2%, (+1/0) lies in the conduction band, so the charge 0 isn't stable in the gap there, though the supercell holds it."]}, "uniaxial_stress_along_[1 0 0]": {"strain_%": [-1.0, 0.0, 1.0], "stress_GPa": [-0.99, 0.0, 0.95], "volume_change_per_unit_strain": 0.52, "band_gap_eV": [0.587, 0.608, 0.552], "rise_of_the_valence_top_beyond_its_mean_slope_meV": [39, 0, 36], "what_spin–orbit_coupling_would_add_to_that_rise_meV": [-29, 0, -25], "charge_+2": {"change_in_formation_energy_meV": [125, 0, 23], "the_same_at_the_conduction_band_meV": [83, 0, -89], "mean_distance_from_As_to_its_4_nearest_As_Å": [2.485, 2.489, 2.493]}, "charge_+1": {"change_in_formation_energy_meV": [71, 0, -11], "the_same_at_the_conduction_band_meV": [50, 0, -67], "mean_distance_from_As_to_its_4_nearest_As_Å": [2.558, 2.563, 2.567]}, "charge_0": {"change_in_formation_energy_meV": [17, 0, -54], "mean_distance_from_As_to_its_4_nearest_As_Å": [2.608, 2.616, 2.615]}, "(+2/+1)_above_the_valence_band_eV": [0.217, 0.271, 0.237], "(+1/0)_above_the_valence_band_eV": [0.501, 0.555, 0.513]}}, "run_times": ["HSE06 relaxation and search for lower states of the perfect supercell, in the DFT code (256 atoms): 104 s on one H200.", "HSE06 relaxation and search for lower states, in the DFT code, 3 runs (256 atoms): 111 to 138 s each on one H200.", "HSE06 relaxations and searches for lower states under strain of the perfect supercell, in the DFT code, 3 runs (256 atoms): 194 to 353 s each on one H200.", "HSE06 relaxations and searches for lower states under strain, in the DFT code, 3 runs (256 atoms): 717 to 847 s each on one H200.", "DD-r²SCAN relaxation and search for lower states of the perfect supercell, in the DFT code (256 atoms): 133 s on one H200.", "DD-r²SCAN relaxation and search for lower states, in the DFT code, 3 runs (256 atoms): 151 to 162 s each on one H200.", "r²SCAN relaxation and search for lower states of the perfect supercell, in the DFT code (256 atoms): 312 s on 32 vCPUs (AMD EPYC).", "r²SCAN relaxation and search for lower states, in the DFT code, 3 runs (256 atoms): 567 to 882 s each on 32 vCPUs (AMD EPYC)."]}